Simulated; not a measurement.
{"title": "Diffusion of Na through ZrC, as an interstitial", "series": ["Guests in ZrC, between the sites", "Na in conducting carbides, between the sites"], "method": "Plane-wave PAW DFT in our DFT code, in a neutral periodic cell of the ideal crystal, of fixed size, at 0 K, with no zero-point energy or spin–orbit coupling. The learned potential PET-OMat-S 1.0 proposed starting structures, and gives none of the values. r²SCAN relaxed them with quicker settings: a 2×2×2 k-mesh, a smearing of 0.2 eV, coarser grids, larger cores for a host's late metals, and plane waves that fade out around 390 eV. r²SCAN's energies are single points at those structures, on a 5×5×5 mesh (interpolated from a coarser one) with that cutoff at 390 eV and a search for lower electronic and magnetic states, and are extrapolated from a smearing of 0.1 eV to none. PBEsol, RPBE and optB86b-vdW gave single points on the coarse mesh, with spin only where r²SCAN has moments and with those structures stretched to each one's own lattice, and take r²SCAN's correction for the mesh.", "search": "The potential found 10 forms and tried 64 paths between them. r²SCAN then made 13 relaxations, screened the saddles that could matter by single points, and made 3 climbing-image elastic bands, from bent starts. No saddle's vibrations were calculated. The search lets the guest push out a host atom that stays near, but adds no other defect to the ideal crystal. This is diffusion through the perfect lattice, while in a real film grain boundaries are often much faster.", "definitions": "The migration barrier is the highest saddle of the lowest path found on which the guest can travel without end, over the defect's lowest form. The highest saddle over the guest's own element is the solution energy plus the barrier. The guest comes from body-centred cubic Na. The host's formation energy takes its carbon from diamond. A relaxation volume is by how much the defect would swell a free crystal, and directions are on the conventional cell's three axes.", "known_errors": "Interstitials' barriers in compounds haven't been checked against measurements. In tests, a final mesh 1.6 times as dense moved 9 barriers by 0.01 eV on average (0.4% of their size, and 0.03 eV at most), and 21 vacancies' formation energies by 0.03 eV on average (1.4% of their size, and 0.13 eV at most). Cells of twice the size moved 14 barriers by 0.09 eV on average (3.0% of their size, and 0.39 eV at most), and 12 vacancies' formation energies by 0.07 eV on average (2.3% of their size, and 0.29 eV at most). VASP in our DFT code's place moved 7 barriers by 0.01 eV on average (0.3% of their size, and 0.02 eV at most), and 4 vacancies' formation energies by 0.01 eV on average (0.3% of their size, and 0.02 eV at most). The search can miss a lower path or form. Of 53 routes that a test searched again, twice as hard and with other potentials, 4 ended with a saddle or a resting form over 0.1 eV lower, and 2 with one that much higher, by up to 23% of the barrier. ", "host": {"name": "ZrC", "structure": "rock salt", "space_group": "Fm-3m (225)", "r²SCAN lattice constants, Å": [4.712, 4.712, 4.712], "r²SCAN bulk modulus, GPa": 230, "supercell": "128 sites, at least 13.33 Å from their images", "formation energy, eV per atom": {"r²SCAN": -1.06, "PBEsol": -0.93, "RPBE": -0.92, "optB86b-vdW": -0.99}, "r²SCAN mean Bader charges, e": {"Zr": 2.0, "C": -2.0}, "r²SCAN chemical potentials, in eV from the pure elements'": {"Zr-rich (where C vacancies cost nothing)": {"Zr": -0.98, "C": -1.14}, "C-rich": {"Zr": -2.13, "C": 0.0}}}, "values": {"migration barrier, eV": {"r²SCAN": 1.18, "PBEsol": 1.74, "RPBE": 1.56, "optB86b-vdW": 1.31}, "solution energy, eV": {"r²SCAN": 7.63, "PBEsol": 7.44, "RPBE": 7.52, "optB86b-vdW": 7.69}, "highest saddle over the guest's own element, eV": {"r²SCAN": 8.82, "PBEsol": 9.18, "RPBE": 9.08, "optB86b-vdW": 9.01}, "directions": "That barrier is for travel in all three dimensions.", "agreement": "r²SCAN, PBEsol, RPBE and optB86b-vdW put the migration barrier from 1.18 to 1.74 eV, a spread of 47% of r²SCAN's value."}, "rates": {"about": "Each is log₁₀ of a rate in s⁻¹, as ν exp(−E/kT) with that functional's energy. ν is 6.6 THz, the frequency in a sine-shaped well of the limiting hop's r²SCAN height, length and mass. That leaves out the entropy and the number of equivalent hops, which can add two or more decades, and an error of 0.1 eV is 0.75 decades at 400 °C.", "one interstitial's passages over the highest saddle": {"100 °C": {"r²SCAN": -3.2, "PBEsol": -10.7, "RPBE": -8.2, "optB86b-vdW": -4.9}, "400 °C": {"r²SCAN": 4.0, "PBEsol": -0.2, "RPBE": 1.2, "optB86b-vdW": 3.0}, "800 °C": {"r²SCAN": 7.3, "PBEsol": 4.7, "RPBE": 5.5, "optB86b-vdW": 6.7}}}, "the lowest form, in r²SCAN": {"form": "The guest lies off the sites, 2.04 Å from the nearest.", "guest's nearest atoms' distances, Å": {"C": [2.16, 2.16, 2.16, 2.16], "Zr": [2.31, 2.31, 2.31, 2.31]}, "guest's Bader charge, e": 0.7, "guest's Bader volume, Å³": 5.1, "guest's moment, μB": 0.0, "relaxation volume, Å³": 16.3, "atoms around the guest (x y z from it, Å)": "C 1.25 1.25 -1.25; C -1.25 1.25 1.25; C 1.25 -1.25 1.25; C -1.25 -1.25 -1.25; Zr -1.33 1.33 -1.33; Zr 1.33 1.33 1.33; Zr 1.33 -1.33 -1.33; Zr -1.33 -1.33 1.33"}, "the highest saddle, in r²SCAN": {"on a hop in which": "the guest moves 2.36 Å", "guest's nearest atoms' distances, Å": {"C": [2.02, 2.02], "Zr": [2.15, 2.15]}, "guest's Bader charge, e": 0.7, "guest's Bader volume, Å³": 5.5, "guest's moment, μB": 0.0, "relaxation volume, Å³": 19.2, "atoms around the guest (x y z from it, Å)": "C 1.43 0.00 -1.42; C -1.42 0.00 1.43; Zr -1.52 0.00 -1.52; Zr 1.52 0.00 1.52; C -1.19 -2.28 -1.19; C 1.19 2.28 1.19; C -1.19 2.28 -1.19; C 1.19 -2.28 1.19; Zr 1.21 -2.32 -1.21; Zr 1.21 2.32 -1.21; Zr -1.21 -2.32 1.21; Zr -1.21 2.32 1.21"}, "path": {"about": "Energies here are r²SCAN's with the quicker settings, over form A, which is the lowest with the final ones. These hops can be repeated without end, and each round advances the guest by 2.36 Å along [0 0 1] on average.", "forms": {"A": {"energy, eV": 0.0, "form": "The guest lies off the sites, 2.04 Å from the nearest."}}, "hops": [{"from": "A", "to": "A", "in which": "the guest moves 2.36 Å", "top, eV": 1.16}]}, "run_times": ["r²SCAN relaxation of the perfect supercell, in our DFT code (128 atoms): 56 s on 16 vCPUs (AMD EPYC).", "r²SCAN single points at the full cutoff, on the fine mesh with a search for lower electronic states, and on the coarse mesh, in our DFT code (128 atoms): 667 s on 16 vCPUs (AMD EPYC).", "single points in PBEsol, RPBE, optB86b-vdW, in our DFT code (128 atoms): 83 s on 8 vCPUs (AMD EPYC).", "relaxations of a reference crystal or molecule in each functional, in our DFT code, 8 runs (2 to 8 atoms): 4 to 18 s each on 8 vCPUs (AMD EPYC).", "a search for forms and paths with the learned potential PET-OMat-S 1.0, which only proposes structures (129 atoms): 930 s on 8 vCPUs (AMD EPYC).", "a stretch of the search for the lowest path, which is many r²SCAN relaxations and elastic bands, in our DFT code (129 atoms): 100 s on one H100.", "r²SCAN single points at the full cutoff, on the fine mesh with a search for lower electronic states, and on the coarse mesh, in our DFT code, 3 runs (129 atoms): 29 to 58 s each on one H100.", "single points in PBEsol, RPBE, optB86b-vdW, in our DFT code (129 atoms): 28 s on one H100."]}